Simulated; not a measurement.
{"subject": "Segregation of As to the Σ3 (112)[1-10] symmetric tilt boundary of Mo (bcc)", "series": ["Guests at the Σ3 (112)[1-10] symmetric tilt boundary of Mo (bcc), in which the guest changes", "As at the grain boundaries of Mo (bcc), in which the boundary changes", "As at the Σ3 (112)[1-10] symmetric tilt boundary of bcc metals, in which the host changes"], "method": "Plane-wave PAW r²SCAN, at a cutoff of 450 eV, with no spin–orbit coupling, zero-point energy or entropy. The periodic cell has 120 sites and one guest for every 0.73 nm² of the boundary, 8.9 Å from its images. Its size is fixed, and its second boundary, whose atoms are held, is 12.9 Å away. The learned potential PET-MAD proposed forms at the boundary from 18 starts. r²SCAN relaxed 3 of those forms, mostly the likeliest to be lowest. The perfect crystal, in a cell of 128 sites, was searched likewise. The starts had the guest both on sites and in holes, and an atom that it replaces goes to the perfect crystal. A guest beside a vacancy wasn't tried, and a large one may lie lower there. Relaxations ran to 0.015 eV/Å, looser than the program's default, on 6 k-points with a Gaussian smearing of 0.25 eV. Each energy is a single point on 30 k-points, at a smearing of 0.15 eV, with a search for lower electronic states, extrapolated to no smearing. In those the program solves a few k-points and interpolates to the rest, which isn't its default, and the search's trials take a coarser mesh. The other cells' meshes are about as dense. The other methods are such single points on r²SCAN's lowest structures, scaled to their own volume of Mo: PBEsol (300 eV, lengths × 0.9932) and RPBE (300 eV, lengths × 1.008). Neighbours are an element's atoms up to 1.25 times as far as its nearest. A segregation energy is a form's energy less that of the guest's lowest form in the perfect crystal, so a negative one means that the boundary binds it. Whether the guest would dissolve or precipitate isn't tested.", "known_errors": "In our tests on 14 cases in metals, twice the area moved the lowest segregation energy by 0.04 eV on average (6% of the mean size, and at most 0.20 eV), and the change in the work of separation by 0.05 eV on average (5% of the mean size, and at most 0.39 eV). Harder searches on other potentials found a form over 0.05 eV lower, in the bulk or at the boundary, in none of 40 random cases, and on the faces in 1 of 40.", "lab_check": "This sort missed its lab check, of segregation energies in metals. Differences between guests' enthalpies in one metal were off by 0.43 eV, or 139% of their measured size. The median of three of our higher-energy boundaries stood for a polycrystal. Ours is the lowest site's energy at 0 K, while a measurement is made hot, and averages over many sites.", "clean_boundary": {"method": "r²SCAN", "crystal": "bcc", "sigma": 3, "disorientation_deg": 60.0, "energy_J_m2": 0.627, "excess_volume_A": 0.07, "work_of_separation_J_m2": 5.64, "roomiest_hole_radius_A": 1.95, "roomiest_hole_radius_in_the_bulk_A": 1.76, "repeat_in_coincidence_cells": 1, "found_by": "A search of 3,682 trials on interatomic potentials, ranked by the learned PET-MAD, varied the grains' slide, the boundary's number of atoms and its repeat, at the crystal's composition. r²SCAN relaxed the lowest candidates, and this is the lowest of those that ended soundly, or the simplest that ties with it."}, "in_the_perfect_crystal": [{"form": "in place of Mo", "r²SCAN": {"site_without_the_guest": {"neighbours": "14 Mo at a mean 2.91 Å", "Voronoi_volume_A3": 15.6}, "guest_to_neighbours_A": {"Mo": [2.75, 2.75, 2.75, 2.75, 2.75, 2.75, 2.75, 2.75, 3.14, 3.14, 3.14, 3.14, 3.14, 3.14]}, "guest_Voronoi_volume_A3": 15.9, "largest_move_of_the_host_A": 0.02, "guest_Bader_charge_e": -0.84}}], "at_the_boundary": [{"form": "in place of Mo, 1.4 Å from the plane", "such_places_per_nm2": 16.45, "r²SCAN": {"site_without_the_guest": {"neighbours": "13 Mo at a mean 2.89 Å", "Voronoi_volume_A3": 15.9}, "guest_to_neighbours_A": {"Mo": [2.67, 2.69, 2.7, 2.7, 2.73, 2.77, 2.8, 2.81, 3.07, 3.11, 3.11, 3.2, 3.21]}, "guest_Voronoi_volume_A3": 15.9, "largest_move_of_the_host_A": 0.07, "guest_Bader_charge_e": -0.85, "segregation_energy_eV": -0.41}}, {"form": "in place of Mo, on the plane (the roomiest site)", "such_places_per_nm2": 8.22, "r²SCAN": {"site_without_the_guest": {"neighbours": "14 Mo at a mean 2.94 Å", "Voronoi_volume_A3": 16.2}, "guest_to_neighbours_A": {"Mo": [2.73, 2.73, 2.73, 2.74, 2.78, 2.78, 2.78, 2.78, 3.15, 3.15, 3.16, 3.16, 3.23, 3.23]}, "guest_Voronoi_volume_A3": 16.2, "largest_move_of_the_host_A": 0.04, "guest_Bader_charge_e": -0.85, "segregation_energy_eV": -0.21}}, {"form": "in place of Mo, 2.6 Å from the plane (the tightest site)", "such_places_per_nm2": 16.45, "r²SCAN": {"site_without_the_guest": {"neighbours": "14 Mo at a mean 2.91 Å", "Voronoi_volume_A3": 15.6}, "guest_to_neighbours_A": {"Mo": [2.72, 2.73, 2.75, 2.75, 2.75, 2.75, 2.77, 2.77, 3.12, 3.13, 3.13, 3.13, 3.14, 3.22]}, "guest_Voronoi_volume_A3": 15.9, "largest_move_of_the_host_A": 0.04, "guest_Bader_charge_e": -0.85, "segregation_energy_eV": -0.01}}], "lowest_form": {"segregation_energy_eV": {"r²SCAN": -0.41, "PBEsol": -0.34, "RPBE": -0.37}, "agreement": "The methods agree on the sign. In r²SCAN, PBEsol and RPBE the boundary binds the guest. They span 0.07 eV, or 17% of the largest."}, "cohesion": {"method": "The cell is parted at the weakest cut that was found for the clean boundary (others may be as weak) by 13 Å of vacuum, with a dipole correction, and relaxed. The change in the work of separation is the guest's energy on the faces less that in its lowest form at the boundary (Rice and Wang's measure), so a positive one strengthens it and a negative one embrittles it. This is ideal brittle parting, with no plasticity, and it matters only as far as the guest gathers there. r²SCAN relaxed 2 of the potential's forms on the faces.", "lab_check": "This sort passed its lab check, of the sign of a guest's effect on cohesion in metals. Most of those measurements are loose, and the size of the change is unchecked.", "with_the_guest_in_its_lowest_form_on_or_just_under_either_face": {"form": "in place of Mo, in the outermost plane of a face", "r²SCAN": {"site_without_the_guest": {"neighbours": "8 Mo at a mean 2.80 Å"}, "guest_to_neighbours_A": {"Mo": [2.67, 2.7, 2.74, 2.74, 2.75, 3.02, 3.02, 3.21]}, "largest_move_of_the_host_A": 0.09, "guest_Bader_charge_e": -0.85, "change_in_work_function_eV": 0.02, "segregation_energy_eV": -2.88}, "change_in_work_of_separation_eV_per_guest": {"r²SCAN": -2.46, "PBEsol": -2.29, "RPBE": -2.29}, "at_this_coverage": {"r²SCAN": {"J_m2": -0.54, "percent_of_the_clean_work": -9.6}}, "agreement": "The methods agree on the sign. In r²SCAN, PBEsol and RPBE it lowers the work of separation of the boundary. They span 0.17 eV, or 7% of the largest."}, "with_the_guest_left_where_that_cut_finds_it": "the same form"}, "structure": {"about": "The lowest form at the boundary, relaxed in r²SCAN, in Å, from the guest outwards. The boundary is normal to z.", "cell": [[8.912, 0.0, 0.0], [4.456, 8.186, 0.0], [0.0, 0.0, 25.87]], "atoms": "As 0.00 0.00 0.00; Mo 0.00 -0.92 -2.51; Mo 0.00 -0.01 2.69; Mo 2.24 0.90 -1.21; Mo -2.24 0.90 -1.21; Mo 0.00 2.73 0.05; Mo 0.00 -2.77 0.04; Mo 2.23 -0.95 1.40; Mo -2.24 -0.95 1.40; Mo 0.00 1.81 -2.48; Mo 2.21 -1.84 -1.19; Mo -2.21 -1.84 -1.19; Mo 2.25 1.80 1.40; Mo -2.25 1.80 1.40; Mo 0.00 2.73 2.76; Mo 0.00 -2.76 2.78; Mo -2.23 -0.01 -3.77; Mo 2.24 -0.01 -3.77; Mo 2.22 3.62 -1.20; Mo -2.23 3.62 -1.21; Mo 0.00 -3.65 -2.50; Mo -4.46 -0.01 0.03; Mo 2.23 -3.67 1.41; Mo -2.24 -3.67 1.42; Mo 2.22 0.89 4.01; Mo -2.23 0.89 4.01; Mo 2.22 -1.84 4.00; Mo -2.23 -1.84 4.00; Mo 0.00 0.90 -5.07; Mo -2.22 2.72 -3.78; Mo 2.23 2.72 -3.78; Mo -2.23 -2.74 -3.77; Mo 2.23 -2.74 -3.77; Mo -4.46 -0.92 -2.49; Mo 4.45 2.74 0.04; Mo -4.46 -2.74 0.05; Mo -4.46 -0.03 2.74; Mo 0.00 -0.92 5.27; Mo 0.00 -1.83 -5.07; Mo 4.46 1.82 -2.50; Mo 0.00 1.80 5.28; Mo 2.22 3.62 4.02; Mo -2.23 3.62 4.02; Mo 4.45 2.69 2.74; Mo -4.46 -2.73 2.76; Mo 0.00 3.62 -5.05; Mo -4.46 -3.62 -2.48; Mo 0.00 -3.66 5.30; Mo -2.23 -0.93 -6.35; Mo 2.23 -0.93 -6.35; Mo 4.46 0.90 -5.06; Mo 2.23 -0.01 6.57; Mo -2.23 -0.01 6.57; Mo 2.23 1.80 -6.35; Mo -2.23 1.80 -6.35; Mo -4.46 -0.92 5.29; Mo -4.45 -1.83 -5.06; Mo 4.45 1.80 5.28; Mo 2.22 2.71 6.58; Mo -2.23 2.71 6.58; Mo 2.22 -2.74 6.57; Mo -2.23 -2.74 6.57; Mo 0.00 -0.02 -7.63; Mo 4.46 3.62 -5.06; Mo 2.23 -3.65 -6.35; Mo -2.23 -3.65 -6.35; Mo -4.46 -3.65 5.30; Mo 0.00 0.89 7.86; Mo 0.00 -1.84 7.86; Mo 0.00 2.71 -7.64; Mo 0.00 -2.75 -7.64; Mo 0.00 3.62 7.86; Mo -4.46 -0.02 -7.64; Mo 4.45 0.89 7.86; Mo -4.46 -1.84 7.87; Mo -2.22 0.90 -8.92; Mo 2.23 0.90 -8.92; Mo 4.46 2.71 -7.64; Mo -4.46 -2.76 -7.63; Mo -2.23 -1.83 -8.92; Mo 2.23 -1.83 -8.92; Mo 2.23 -0.93 9.16; Mo -2.23 -0.93 9.16; Mo 2.23 1.80 9.15; Mo -2.23 1.80 9.15; Mo 4.46 3.62 7.86; Mo -2.23 3.63 -8.92; Mo 2.23 3.63 -8.92; Mo 2.23 -3.66 9.16; Mo -2.23 -3.66 9.16; Mo 0.00 -0.93 -10.18; Mo 0.00 1.80 -10.18; Mo 0.00 -0.02 10.43; Mo 0.00 2.70 10.44; Mo 0.00 -2.75 10.43; Mo 0.00 -3.66 -10.18; Mo -4.45 -0.93 -10.18; Mo 4.46 1.80 -10.18; Mo -4.46 -0.02 10.43; Mo 4.46 2.70 10.44; Mo -4.46 -2.76 10.44; Mo -4.45 -3.66 -10.18; Mo -2.23 0.00 -11.54; Mo 2.23 0.00 -11.54; Mo -2.23 0.90 11.72; Mo 2.23 0.90 11.72; Mo -2.23 2.73 -11.54; Mo 2.23 2.73 -11.54; Mo -2.23 -2.73 -11.54; Mo 2.23 -2.73 -11.54; Mo -2.23 -1.83 11.72; Mo 2.23 -1.83 11.72; Mo -2.23 3.63 11.72; Mo 2.23 3.63 11.72; Mo 0.00 -0.93 -12.89; Mo 0.00 1.80 -12.89; Mo 0.00 -3.66 -12.89; Mo -4.45 -0.93 -12.89; Mo 4.46 1.80 -12.89; Mo -4.45 -3.66 -12.89"}, "run_times": ["relaxations with the learned potential PET-MAD, which propose the guest's sites, 3 runs (120 to 128 atoms): 96 to 108 s each on 16 vCPUs (AMD EPYC).", "r²SCAN relaxation, 9 runs (120 to 129 atoms): 177 to 628 s each on 8 vCPUs (AMD EPYC, AMD EPYC 9755).", "r²SCAN single point, with a search for lower electronic states, in the DFT code, 8 runs (120 to 128 atoms): 340 to 1,601 s each on 16 vCPUs (AMD EPYC, Intel Xeon).", "PBEsol stresses of the perfect crystal, for its lattice, in the DFT code (1 atoms): 5 s on 16 vCPUs (AMD EPYC).", "PBEsol single point, with a search for lower electronic states, in the DFT code, 4 runs (120 to 128 atoms): 144 to 262 s each on 16 vCPUs (AMD EPYC).", "RPBE stresses of the perfect crystal, for its lattice, in the DFT code (1 atoms): 4 s on 16 vCPUs (AMD EPYC).", "RPBE single point, with a search for lower electronic states, in the DFT code, 4 runs (120 to 128 atoms): 100 to 532 s each on 16 vCPUs (AMD EPYC, Intel Xeon, Intel Xeon 6975P-C).", "r²SCAN relaxation, in which at least one calculation stopped for want of memory, 4 runs: 344 to 1,007 s each on 8 vCPUs (AMD EPYC, Intel Xeon).", "r²SCAN relaxation, 4 runs (120 to 121 atoms): 177 to 408 s each on 16 vCPUs (AMD EPYC, Intel Xeon).", "r²SCAN single point, with a search for lower electronic states, in the DFT code (120 atoms): 69 s on one H200.", "PBEsol single point, with a search for lower electronic states, in the DFT code (120 atoms): 25 s on one H100.", "PBEsol single point, with a search for lower electronic states, in the DFT code (120 atoms): 33 s on one H200.", "RPBE single point, with a search for lower electronic states, in the DFT code (120 atoms): 28 s on one H100.", "RPBE single point, with a search for lower electronic states, in the DFT code (120 atoms): 29 s on one H200."]}